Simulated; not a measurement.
{"series": "Thermal ALD on Ni₂Al₃(10-11) with Al(CH3)2Cl and then H2", "what_changes": "the metal's precursor", "about": "These values are gathered from the members' own records, and the series may have further members that aren't given here. A pair of members is compared in the methods that have both. The methods disagree on it if two put it in opposite orders, each by more than any stated margin, and it's otherwise too close to tell if one is within that margin. Signs are counted likewise. A percentage is null where the mean size is within the margin. Agreement between methods doesn't show that they're right.", "quantities": [{"quantity": "the lowest temperature at which the precursor by itself goes on depositing its metal, or a carbide, nitride, oxide or phosphide of it, in K", "methods_and_checks": ["Our own mean-field simulations of thermal ALD on one face of the film, every 25 °C from 50 to 650 °C, with rate constants from plane-wave DFT: rev-vdW-DF2's structures and vibrations, and each functional's single points. Doses are 10 Pa of the precursor for 2 s and 100 Pa of each co-reactant for 10 s. optB88-vdW is close kin to rev-vdW-DF2, and RPBE has no dispersion, which can give a molecule a false barrier to landing. The model has only the film's own surface and buries free carbon only where a quantity says so, so it can miss the decomposition that ends a real window. It assumes that by-products never return, so that an uphill cycle can run, that a dose of Si or B limits itself, and that just one layer of a compound film can react in a cycle, and mixes freely. It also assumes that H and a co-reactant's own species don't crowd the precursor's, though in DFT's layers they do. Many windows rest on that, so a note gives rev-vdW-DF2's value with shared crowding where it differs. Each cycle has its own list of steps, whose choice can change a carbon-bearing precursor's growth hundreds of times, and decide whether there is any. A full layer can jam, since a step's products need their whole size in it, which can give a false lack of growth. Growth can be very sensitive to those sizes: making one residue 7% smaller cut one cycle's a hundredfold, and giving fragments that differ only in H their own sizes, in place of one, moved some onsets by over 200 K, in several functionals alike. Growth counts as the film's where it's near its composition, the precursor doesn't go on depositing with its residues, and no one foreign solid stays favoured, with over one atom a nm² of its foreign elements on the face, through all the doses (in unlimited growth, the precursor's) of the last cycle, or of most of the last ones where they swing. One usually is after some dose, so a real film may be impure. Growth doesn't count as self-limited where a longer dose of the precursor, or of a co-reactant with Al or Zn, was found to raise the deposit steeply, to several layers. All four functionals put every checked deposition from a halide, a carbonyl or RuO4 too far uphill, by about half of its enthalpy's mean size, so a lack of growth, or etching, may be false even where they agree. This model missed our pass mark against published processes (70% of each outcome right, and temperatures within 50 K, better than guessing their median and 75% in order). So did an earlier version, whose cases guided its changes. It ran at its own doses, on flat faces, and is fitted to no case, but wasn't built blind to any. Growth counted, self-limited or not, at any temperature that the paper tried, unless one foreign solid stayed favoured. The figures are rev-vdW-DF2's. Its new cases are too few for a pass. Of 6 processes that grew the metal, it grew it in 3, but all of those are just old cases with one more dose. In 6 that grew an oxide or a nitride, it grew no metal, but nothing else either. For 7 precursors, its temperatures of decomposition were a mean 219 K from the published ones (42% of the absolute temperature; +162 K with its sign), or 120 K (23%; +40 K) if their carbon can become graphite, against 85 K for guessing their median. Many of the published ones are only upper bounds, and one is disputed. On the old cases, which are no test of the changes, it grew the metal in 19 of the 24 that did (RPBE in 4, and rev-vdW-DF2 in 2 if every adsorbate crowds every other), and wrongly in 3 of the 11 that didn't. It was off by 78 K (16%; +58 K) in 18 lowest reported temperatures of growth, against 47 K for guessing, and by 267 K (50%; +255 K) in 8 of decomposition, or 126 K (24%; +37 K) with graphite, against 86 K. Temperatures outside 50 to 650 °C count as those ends, and without graphite 9 of the 15 precursors didn't decompose below 650 °C. Most of the processes that grew the metal burn the ligands of Ru, Rh or Ir, and none confirms the model's growth from a chloride, or of a silicide or an aluminide. The model also missed our pass mark on published processes for Co, Cu, Ni, Pt, W and four nitrides, with no silicide or aluminide among them. They were listed beforehand, but the model was then changed after runs on closely related cycles, and a few weren't calculated. In rev-vdW-DF2 it grew the metal in 13 of 15 that did (7 if every adsorbate crowds every other, and 4 in RPBE), though two of those were only a Cu precursor's own decomposition. The count stayed at 13 until more of nitrogen's steps were added, which made it 14, but that came after these results had been seen, so the gain is no test. It grew the metal in just 2 of 12 more that had been set aside as poorer tests. It grew a conducting nitride in 2 of 10 that did, and only from 450 °C. Of 28 that gave an oxide, another nitride or nothing, it wrongly grew the conductor in 11 (4 with that crowding), and nothing in 14. With O₂ or O₃ as the only co-reactant, all 12 processes of Co, Cu, Ni and W really gave oxides, but it gave the metal in 7. It was off by a mean 122 K (23% of the absolute temperature; +89 K with its sign) in 11 lowest reported temperatures of growth, most of all on the nitrides, against 79 K for guessing their median. In 11 temperatures of decomposition, many only bounds and none on Cu or Ni, it was off by 264 K (51%; +264 K), or 135 K (26%; +84 K) with graphite, against 66 K. Those figures count as 650 °C the 2 that didn't grow below that, and the 7 that didn't decompose (1 with graphite)."], "members": [{"member": "Ni(CH2CHCH2)2", "note": "With shared crowding, 648 K. Any metal from the precursor by itself grows at this compound face's rates, though it would soon cover the face, so such growth may be false. As the precursor lands, a ligand already lets go of much of its hold on the metal, so its binding includes that, and its first barriers aren't those of the whole molecule. Whether a search finds such a form is partly chance, and can make similar precursors' binding differ by over 2 eV. The precursor's carbon has no sink in the model's main runs, so any that stays shuts the face, and limits the growth by assumption. A lack of deposition by the precursor alone, or a window's upper end, is therefore no sign that it's stable. In the other limit, if its carbon can also become graphite with no barrier, which may be too easy, the precursor alone first goes on depositing at 375 °C in rev-vdW-DF2. Only bare C atoms and chains become graphite, so any other fragments can jam the face, and delay that by over 100 K.", "rev-vdW-DF2": 773.0, "optB88-vdW": 798.0}, {"member": "Ni(CH2CHCH2)Cp", "note": "No temperature can be given in RPBE. Any metal from the precursor by itself grows at this compound face's rates, though it would soon cover the face, so such growth may be false. The precursor's carbon has no sink in the model's main runs, so any that stays shuts the face, and limits the growth by assumption. A lack of deposition by the precursor alone, or a window's upper end, is therefore no sign that it's stable. Only bare C atoms and chains become graphite, so any other fragments can jam the face, and delay that by over 100 K."}, {"member": "Ni(CO)4", "note": "No temperature can be given in RPBE. Perhaps lower in optB88-vdW. With shared crowding, 373 K. Any metal from the precursor by itself grows at this compound face's rates, though it would soon cover the face, so such growth may be false. The precursor's carbon has no sink in the model's main runs, so any that stays shuts the face, and limits the growth by assumption. A lack of deposition by the precursor alone, or a window's upper end, is therefore no sign that it's stable. In the other limit, if its carbon can also become graphite with no barrier, which may be too easy, the precursor alone first goes on depositing at 75 °C in rev-vdW-DF2. Only bare C atoms and chains become graphite, so any other fragments can jam the face, and delay that by over 100 K.", "rev-vdW-DF2": 348.0, "r²SCAN+rVV10": 398.0}, {"member": "Ni(EtCp)2", "note": "No temperature can be given in rev-vdW-DF2, r²SCAN+rVV10, optB88-vdW and RPBE. With shared crowding, 873 K. The precursor's carbon has no sink in the model's main runs, so any that stays shuts the face, and limits the growth by assumption. A lack of deposition by the precursor alone, or a window's upper end, is therefore no sign that it's stable. In the other limit, if its carbon can also become graphite with no barrier, which may be too easy, the precursor alone first goes on depositing at 400 °C in rev-vdW-DF2. Only bare C atoms and chains become graphite, so any other fragments can jam the face, and delay that by over 100 K."}, {"member": "Ni(Me-amd)2", "note": "No temperature can be given in r²SCAN+rVV10 and optB88-vdW. With shared crowding, none. Any metal from the precursor by itself grows at this compound face's rates, though it would soon cover the face, so such growth may be false. As the precursor lands, a ligand already lets go of much of its hold on the metal, so its binding includes that, and its first barriers aren't those of the whole molecule. Whether a search finds such a form is partly chance, and can make similar precursors' binding differ by over 2 eV. The precursor's carbon has no sink in the model's main runs, so any that stays shuts the face, and limits the growth by assumption. A lack of deposition by the precursor alone, or a window's upper end, is therefore no sign that it's stable. In the other limit, if its carbon can also become graphite with no barrier, which may be too easy, the precursor alone first goes on depositing at 100 °C in rev-vdW-DF2. Only bare C atoms and chains become graphite, so any other fragments can jam the face, and delay that by over 100 K. Near or below the simulated amounts of C* and N*, DFT's layers rebuild the face or react, so their saturation is unsure, and a real face may go on reacting.", "rev-vdW-DF2": 373.0, "RPBE": 373.0}, {"member": "Ni(PF3)4", "note": "None up to 923 K in rev-vdW-DF2, r²SCAN+rVV10, optB88-vdW and RPBE."}, {"member": "Ni(acac)2", "note": "No temperature can be given in rev-vdW-DF2, r²SCAN+rVV10, optB88-vdW and RPBE. In r²SCAN+rVV10 it may lie at a temperature above 673 K whose equations couldn't be integrated. As the precursor lands, a ligand already lets go of much of its hold on the metal, so its binding includes that, and its first barriers aren't those of the whole molecule. Whether a search finds such a form is partly chance, and can make similar precursors' binding differ by over 2 eV. The precursor's carbon has no sink in the model's main runs, so any that stays shuts the face, and limits the growth by assumption. A lack of deposition by the precursor alone, or a window's upper end, is therefore no sign that it's stable. In the other limit, if its carbon can also become graphite with no barrier, which may be too easy, the precursor alone still stops up to 650 °C in rev-vdW-DF2. Other residues, or fragments that don't reach bare C, can still shut the face, so that is no sign of stability either. Near or below the simulated amounts of O*, DFT's layers rebuild the face or react, so their saturation is unsure, and a real face may go on reacting."}, {"member": "Ni(dmap)2", "note": "Any metal from the precursor by itself grows at this compound face's rates, though it would soon cover the face, so such growth may be false. As the precursor lands, a ligand already lets go of much of its hold on the metal, so its binding includes that, and its first barriers aren't those of the whole molecule. Whether a search finds such a form is partly chance, and can make similar precursors' binding differ by over 2 eV. The precursor's carbon has no sink in the model's main runs, so any that stays shuts the face, and limits the growth by assumption. A lack of deposition by the precursor alone, or a window's upper end, is therefore no sign that it's stable. In the other limit, if its carbon can also become graphite with no barrier, which may be too easy, the precursor alone first goes on depositing at 225 °C in rev-vdW-DF2. Only bare C atoms and chains become graphite, so any other fragments can jam the face, and delay that by over 100 K. Near or below the simulated amounts of O*, DFT's layers rebuild the face or react, so their saturation is unsure, and a real face may go on reacting.", "rev-vdW-DF2": 523.0, "r²SCAN+rVV10": 798.0, "optB88-vdW": 673.0, "RPBE": 473.0}, {"member": "Ni(iPr-amd)2", "note": "No temperature can be given in rev-vdW-DF2, r²SCAN+rVV10, optB88-vdW and RPBE. As the precursor lands, a ligand already lets go of much of its hold on the metal, so its binding includes that, and its first barriers aren't those of the whole molecule. Whether a search finds such a form is partly chance, and can make similar precursors' binding differ by over 2 eV. The precursor's carbon has no sink in the model's main runs, so any that stays shuts the face, and limits the growth by assumption. A lack of deposition by the precursor alone, or a window's upper end, is therefore no sign that it's stable. In the other limit, if its carbon can also become graphite with no barrier, which may be too easy, the precursor alone still stops up to 650 °C in rev-vdW-DF2. Other residues, or fragments that don't reach bare C, can still shut the face, so that is no sign of stability either. In RPBE the equations couldn't be integrated at some temperatures up to 400 °C, which count as giving no growth. Near or below the simulated amounts of N*, DFT's layers rebuild the face or react, so their saturation is unsure, and a real face may go on reacting."}, {"member": "Ni(iPr-dad)2", "note": "No temperature can be given in rev-vdW-DF2, r²SCAN+rVV10, optB88-vdW and RPBE. As the precursor lands, a ligand already lets go of much of its hold on the metal, so its binding includes that, and its first barriers aren't those of the whole molecule. Whether a search finds such a form is partly chance, and can make similar precursors' binding differ by over 2 eV. The precursor's carbon has no sink in the model's main runs, so any that stays shuts the face, and limits the growth by assumption. A lack of deposition by the precursor alone, or a window's upper end, is therefore no sign that it's stable. In the other limit, if its carbon can also become graphite with no barrier, which may be too easy, the precursor alone still stops up to 650 °C in rev-vdW-DF2. Other residues, or fragments that don't reach bare C, can still shut the face, so that is no sign of stability either. Near or below the simulated amounts of C*, DFT's layers rebuild the face or react, so their saturation is unsure, and a real face may go on reacting."}, {"member": "Ni(tmeda)Cl2", "note": "No temperature can be given in rev-vdW-DF2, r²SCAN+rVV10, optB88-vdW and RPBE. In rev-vdW-DF2 it may lie at a temperature above 673 K whose equations couldn't be integrated. As the precursor lands, a ligand already lets go of much of its hold on the metal, so its binding includes that, and its first barriers aren't those of the whole molecule. Whether a search finds such a form is partly chance, and can make similar precursors' binding differ by over 2 eV. The precursor's carbon has no sink in the model's main runs, so any that stays shuts the face, and limits the growth by assumption. A lack of deposition by the precursor alone, or a window's upper end, is therefore no sign that it's stable. In the other limit, if its carbon can also become graphite with no barrier, which may be too easy, the precursor alone still stops up to 650 °C in rev-vdW-DF2. Other residues, or fragments that don't reach bare C, can still shut the face, so that is no sign of stability either. Each functional takes free Ni(tmeda)Cl2 at its own lowest spin, with 0 unpaired electrons in rev-vdW-DF2, but 2 in r²SCAN+rVV10 and 2 in RPBE. On the face they all began from rev-vdW-DF2's spin, so one that favours another may bind it too weakly, by up to several tenths of an eV."}, {"member": "NiCl2", "note": "For this halide the functionals may err downhill. rev-vdW-DF2's enthalpy of NiCl2(g) → Ni(s) + Cl2(g) at 25 °C is 0.29 eV, 63% under CCSD(T)'s 0.78 (which uses the metal's measured sublimation), and optB88-vdW's is near it. So their growth, above all by the precursor alone, may be false or begin too cold. Any metal from the precursor by itself grows at this compound face's rates, though it would soon cover the face, so such growth may be false. In rev-vdW-DF2 NiCl2's dose is over 10,000 times its vapour pressure at 50 to 275 °C, so it would probably just condense there. The model doesn't let it, so any growth there may be false.", "rev-vdW-DF2": 473.0, "r²SCAN+rVV10": 923.0, "optB88-vdW": 573.0, "RPBE": 898.0}, {"member": "NiCp(NO)", "note": "No temperature can be given in rev-vdW-DF2, r²SCAN+rVV10 and optB88-vdW. Any metal from the precursor by itself grows at this compound face's rates, though it would soon cover the face, so such growth may be false. The precursor's carbon has no sink in the model's main runs, so any that stays shuts the face, and limits the growth by assumption. A lack of deposition by the precursor alone, or a window's upper end, is therefore no sign that it's stable. In the other limit, if its carbon can also become graphite with no barrier, which may be too easy, the precursor alone still stops up to 650 °C in rev-vdW-DF2. Other residues, or fragments that don't reach bare C, can still shut the face, so that is no sign of stability either. Near or below the simulated amounts of O*, DFT's layers rebuild the face or react, so their saturation is unsure, and a real face may go on reacting.", "RPBE": 923.0}, {"member": "NiCp2", "note": "No temperature can be given in rev-vdW-DF2, r²SCAN+rVV10, optB88-vdW and RPBE. The precursor's carbon has no sink in the model's main runs, so any that stays shuts the face, and limits the growth by assumption. A lack of deposition by the precursor alone, or a window's upper end, is therefore no sign that it's stable. In the other limit, if its carbon can also become graphite with no barrier, which may be too easy, the precursor alone first goes on depositing at 450 °C in rev-vdW-DF2. Only bare C atoms and chains become graphite, so any other fragments can jam the face, and delay that by over 100 K."}]}, {"quantity": "the lowest temperature at which one dose of the precursor by itself leaves a C atom a nm² in broken ligands, in K", "methods_and_checks": ["Our own mean-field simulations of thermal ALD on one face of the film, every 25 °C from 50 to 650 °C, with rate constants from plane-wave DFT: rev-vdW-DF2's structures and vibrations, and each functional's single points. Doses are 10 Pa of the precursor for 2 s and 100 Pa of each co-reactant for 10 s. optB88-vdW is close kin to rev-vdW-DF2, and RPBE has no dispersion, which can give a molecule a false barrier to landing. The model has only the film's own surface and buries free carbon only where a quantity says so, so it can miss the decomposition that ends a real window. It assumes that by-products never return, so that an uphill cycle can run, that a dose of Si or B limits itself, and that just one layer of a compound film can react in a cycle, and mixes freely. It also assumes that H and a co-reactant's own species don't crowd the precursor's, though in DFT's layers they do. Many windows rest on that, so a note gives rev-vdW-DF2's value with shared crowding where it differs. Each cycle has its own list of steps, whose choice can change a carbon-bearing precursor's growth hundreds of times, and decide whether there is any. A full layer can jam, since a step's products need their whole size in it, which can give a false lack of growth. Growth can be very sensitive to those sizes: making one residue 7% smaller cut one cycle's a hundredfold, and giving fragments that differ only in H their own sizes, in place of one, moved some onsets by over 200 K, in several functionals alike. Growth counts as the film's where it's near its composition, the precursor doesn't go on depositing with its residues, and no one foreign solid stays favoured, with over one atom a nm² of its foreign elements on the face, through all the doses (in unlimited growth, the precursor's) of the last cycle, or of most of the last ones where they swing. One usually is after some dose, so a real film may be impure. Growth doesn't count as self-limited where a longer dose of the precursor, or of a co-reactant with Al or Zn, was found to raise the deposit steeply, to several layers. All four functionals put every checked deposition from a halide, a carbonyl or RuO4 too far uphill, by about half of its enthalpy's mean size, so a lack of growth, or etching, may be false even where they agree. This model missed our pass mark against published processes (70% of each outcome right, and temperatures within 50 K, better than guessing their median and 75% in order). So did an earlier version, whose cases guided its changes. It ran at its own doses, on flat faces, and is fitted to no case, but wasn't built blind to any. Growth counted, self-limited or not, at any temperature that the paper tried, unless one foreign solid stayed favoured. The figures are rev-vdW-DF2's. Its new cases are too few for a pass. Of 6 processes that grew the metal, it grew it in 3, but all of those are just old cases with one more dose. In 6 that grew an oxide or a nitride, it grew no metal, but nothing else either. For 7 precursors, its temperatures of decomposition were a mean 219 K from the published ones (42% of the absolute temperature; +162 K with its sign), or 120 K (23%; +40 K) if their carbon can become graphite, against 85 K for guessing their median. Many of the published ones are only upper bounds, and one is disputed. On the old cases, which are no test of the changes, it grew the metal in 19 of the 24 that did (RPBE in 4, and rev-vdW-DF2 in 2 if every adsorbate crowds every other), and wrongly in 3 of the 11 that didn't. It was off by 78 K (16%; +58 K) in 18 lowest reported temperatures of growth, against 47 K for guessing, and by 267 K (50%; +255 K) in 8 of decomposition, or 126 K (24%; +37 K) with graphite, against 86 K. Temperatures outside 50 to 650 °C count as those ends, and without graphite 9 of the 15 precursors didn't decompose below 650 °C. Most of the processes that grew the metal burn the ligands of Ru, Rh or Ir, and none confirms the model's growth from a chloride, or of a silicide or an aluminide. The model also missed our pass mark on published processes for Co, Cu, Ni, Pt, W and four nitrides, with no silicide or aluminide among them. They were listed beforehand, but the model was then changed after runs on closely related cycles, and a few weren't calculated. In rev-vdW-DF2 it grew the metal in 13 of 15 that did (7 if every adsorbate crowds every other, and 4 in RPBE), though two of those were only a Cu precursor's own decomposition. The count stayed at 13 until more of nitrogen's steps were added, which made it 14, but that came after these results had been seen, so the gain is no test. It grew the metal in just 2 of 12 more that had been set aside as poorer tests. It grew a conducting nitride in 2 of 10 that did, and only from 450 °C. Of 28 that gave an oxide, another nitride or nothing, it wrongly grew the conductor in 11 (4 with that crowding), and nothing in 14. With O₂ or O₃ as the only co-reactant, all 12 processes of Co, Cu, Ni and W really gave oxides, but it gave the metal in 7. It was off by a mean 122 K (23% of the absolute temperature; +89 K with its sign) in 11 lowest reported temperatures of growth, most of all on the nitrides, against 79 K for guessing their median. In 11 temperatures of decomposition, many only bounds and none on Cu or Ni, it was off by 264 K (51%; +264 K), or 135 K (26%; +84 K) with graphite, against 66 K. Those figures count as 650 °C the 2 that didn't grow below that, and the 7 that didn't decompose (1 with graphite)."], "members": [{"member": "Ni(CH2CHCH2)2", "note": "Perhaps lower in rev-vdW-DF2, r²SCAN+rVV10 and optB88-vdW. Any metal from the precursor by itself grows at this compound face's rates, though it would soon cover the face, so such growth may be false. As the precursor lands, a ligand already lets go of much of its hold on the metal, so its binding includes that, and its first barriers aren't those of the whole molecule. Whether a search finds such a form is partly chance, and can make similar precursors' binding differ by over 2 eV. The precursor's carbon has no sink in the model's main runs, so any that stays shuts the face, and limits the growth by assumption. A lack of deposition by the precursor alone, or a window's upper end, is therefore no sign that it's stable. In the other limit, if its carbon can also become graphite with no barrier, which may be too easy, the precursor alone first goes on depositing at 375 °C in rev-vdW-DF2. Only bare C atoms and chains become graphite, so any other fragments can jam the face, and delay that by over 100 K.", "RPBE": 373.0}, {"member": "Ni(CH2CHCH2)Cp", "note": "Perhaps lower in rev-vdW-DF2, r²SCAN+rVV10, optB88-vdW and RPBE. Any metal from the precursor by itself grows at this compound face's rates, though it would soon cover the face, so such growth may be false. The precursor's carbon has no sink in the model's main runs, so any that stays shuts the face, and limits the growth by assumption. A lack of deposition by the precursor alone, or a window's upper end, is therefore no sign that it's stable. Only bare C atoms and chains become graphite, so any other fragments can jam the face, and delay that by over 100 K."}, {"member": "Ni(CO)4", "note": "None up to 923 K in RPBE. Any metal from the precursor by itself grows at this compound face's rates, though it would soon cover the face, so such growth may be false. The precursor's carbon has no sink in the model's main runs, so any that stays shuts the face, and limits the growth by assumption. A lack of deposition by the precursor alone, or a window's upper end, is therefore no sign that it's stable. In the other limit, if its carbon can also become graphite with no barrier, which may be too easy, the precursor alone first goes on depositing at 75 °C in rev-vdW-DF2. Only bare C atoms and chains become graphite, so any other fragments can jam the face, and delay that by over 100 K.", "rev-vdW-DF2": 398.0, "r²SCAN+rVV10": 473.0, "optB88-vdW": 348.0}, {"member": "Ni(EtCp)2", "note": "None up to 923 K in RPBE. Perhaps lower in rev-vdW-DF2 and optB88-vdW. The precursor's carbon has no sink in the model's main runs, so any that stays shuts the face, and limits the growth by assumption. A lack of deposition by the precursor alone, or a window's upper end, is therefore no sign that it's stable. In the other limit, if its carbon can also become graphite with no barrier, which may be too easy, the precursor alone first goes on depositing at 400 °C in rev-vdW-DF2. Only bare C atoms and chains become graphite, so any other fragments can jam the face, and delay that by over 100 K.", "r²SCAN+rVV10": 348.0}, {"member": "Ni(Me-amd)2", "note": "Perhaps lower in rev-vdW-DF2, r²SCAN+rVV10, optB88-vdW and RPBE. Any metal from the precursor by itself grows at this compound face's rates, though it would soon cover the face, so such growth may be false. As the precursor lands, a ligand already lets go of much of its hold on the metal, so its binding includes that, and its first barriers aren't those of the whole molecule. Whether a search finds such a form is partly chance, and can make similar precursors' binding differ by over 2 eV. The precursor's carbon has no sink in the model's main runs, so any that stays shuts the face, and limits the growth by assumption. A lack of deposition by the precursor alone, or a window's upper end, is therefore no sign that it's stable. In the other limit, if its carbon can also become graphite with no barrier, which may be too easy, the precursor alone first goes on depositing at 100 °C in rev-vdW-DF2. Only bare C atoms and chains become graphite, so any other fragments can jam the face, and delay that by over 100 K. Near or below the simulated amounts of C* and N*, DFT's layers rebuild the face or react, so their saturation is unsure, and a real face may go on reacting."}, {"member": "Ni(acac)2", "note": "Perhaps lower in rev-vdW-DF2, r²SCAN+rVV10, optB88-vdW and RPBE. As the precursor lands, a ligand already lets go of much of its hold on the metal, so its binding includes that, and its first barriers aren't those of the whole molecule. Whether a search finds such a form is partly chance, and can make similar precursors' binding differ by over 2 eV. The precursor's carbon has no sink in the model's main runs, so any that stays shuts the face, and limits the growth by assumption. A lack of deposition by the precursor alone, or a window's upper end, is therefore no sign that it's stable. In the other limit, if its carbon can also become graphite with no barrier, which may be too easy, the precursor alone still stops up to 650 °C in rev-vdW-DF2. Other residues, or fragments that don't reach bare C, can still shut the face, so that is no sign of stability either. Near or below the simulated amounts of O*, DFT's layers rebuild the face or react, so their saturation is unsure, and a real face may go on reacting."}, {"member": "Ni(dmap)2", "note": "None up to 923 K in RPBE. Any metal from the precursor by itself grows at this compound face's rates, though it would soon cover the face, so such growth may be false. As the precursor lands, a ligand already lets go of much of its hold on the metal, so its binding includes that, and its first barriers aren't those of the whole molecule. Whether a search finds such a form is partly chance, and can make similar precursors' binding differ by over 2 eV. The precursor's carbon has no sink in the model's main runs, so any that stays shuts the face, and limits the growth by assumption. A lack of deposition by the precursor alone, or a window's upper end, is therefore no sign that it's stable. In the other limit, if its carbon can also become graphite with no barrier, which may be too easy, the precursor alone first goes on depositing at 225 °C in rev-vdW-DF2. Only bare C atoms and chains become graphite, so any other fragments can jam the face, and delay that by over 100 K. Near or below the simulated amounts of O*, DFT's layers rebuild the face or react, so their saturation is unsure, and a real face may go on reacting.", "rev-vdW-DF2": 473.0, "r²SCAN+rVV10": 473.0, "optB88-vdW": 473.0}, {"member": "Ni(iPr-amd)2", "note": "Perhaps lower in optB88-vdW and RPBE. As the precursor lands, a ligand already lets go of much of its hold on the metal, so its binding includes that, and its first barriers aren't those of the whole molecule. Whether a search finds such a form is partly chance, and can make similar precursors' binding differ by over 2 eV. The precursor's carbon has no sink in the model's main runs, so any that stays shuts the face, and limits the growth by assumption. A lack of deposition by the precursor alone, or a window's upper end, is therefore no sign that it's stable. In the other limit, if its carbon can also become graphite with no barrier, which may be too easy, the precursor alone still stops up to 650 °C in rev-vdW-DF2. Other residues, or fragments that don't reach bare C, can still shut the face, so that is no sign of stability either. In RPBE the equations couldn't be integrated at some temperatures up to 400 °C, which count as giving no growth. Near or below the simulated amounts of N*, DFT's layers rebuild the face or react, so their saturation is unsure, and a real face may go on reacting.", "rev-vdW-DF2": 348.0, "r²SCAN+rVV10": 398.0}, {"member": "Ni(iPr-dad)2", "note": "None up to 923 K in RPBE. Perhaps lower in optB88-vdW. As the precursor lands, a ligand already lets go of much of its hold on the metal, so its binding includes that, and its first barriers aren't those of the whole molecule. Whether a search finds such a form is partly chance, and can make similar precursors' binding differ by over 2 eV. The precursor's carbon has no sink in the model's main runs, so any that stays shuts the face, and limits the growth by assumption. A lack of deposition by the precursor alone, or a window's upper end, is therefore no sign that it's stable. In the other limit, if its carbon can also become graphite with no barrier, which may be too easy, the precursor alone still stops up to 650 °C in rev-vdW-DF2. Other residues, or fragments that don't reach bare C, can still shut the face, so that is no sign of stability either. Near or below the simulated amounts of C*, DFT's layers rebuild the face or react, so their saturation is unsure, and a real face may go on reacting.", "rev-vdW-DF2": 348.0, "r²SCAN+rVV10": 348.0}, {"member": "Ni(tmeda)Cl2", "note": "None up to 923 K in rev-vdW-DF2, r²SCAN+rVV10, optB88-vdW and RPBE. In rev-vdW-DF2 it may lie at a temperature above 673 K whose equations couldn't be integrated. As the precursor lands, a ligand already lets go of much of its hold on the metal, so its binding includes that, and its first barriers aren't those of the whole molecule. Whether a search finds such a form is partly chance, and can make similar precursors' binding differ by over 2 eV. The precursor's carbon has no sink in the model's main runs, so any that stays shuts the face, and limits the growth by assumption. A lack of deposition by the precursor alone, or a window's upper end, is therefore no sign that it's stable. In the other limit, if its carbon can also become graphite with no barrier, which may be too easy, the precursor alone still stops up to 650 °C in rev-vdW-DF2. Other residues, or fragments that don't reach bare C, can still shut the face, so that is no sign of stability either. Each functional takes free Ni(tmeda)Cl2 at its own lowest spin, with 0 unpaired electrons in rev-vdW-DF2, but 2 in r²SCAN+rVV10 and 2 in RPBE. On the face they all began from rev-vdW-DF2's spin, so one that favours another may bind it too weakly, by up to several tenths of an eV."}, {"member": "NiCp(NO)", "note": "Any metal from the precursor by itself grows at this compound face's rates, though it would soon cover the face, so such growth may be false. The precursor's carbon has no sink in the model's main runs, so any that stays shuts the face, and limits the growth by assumption. A lack of deposition by the precursor alone, or a window's upper end, is therefore no sign that it's stable. In the other limit, if its carbon can also become graphite with no barrier, which may be too easy, the precursor alone still stops up to 650 °C in rev-vdW-DF2. Other residues, or fragments that don't reach bare C, can still shut the face, so that is no sign of stability either. Near or below the simulated amounts of O*, DFT's layers rebuild the face or react, so their saturation is unsure, and a real face may go on reacting.", "r²SCAN+rVV10": 548.0, "optB88-vdW": 523.0, "RPBE": 548.0}, {"member": "NiCp2", "note": "None up to 923 K in RPBE. The precursor's carbon has no sink in the model's main runs, so any that stays shuts the face, and limits the growth by assumption. A lack of deposition by the precursor alone, or a window's upper end, is therefore no sign that it's stable. In the other limit, if its carbon can also become graphite with no barrier, which may be too easy, the precursor alone first goes on depositing at 450 °C in rev-vdW-DF2. Only bare C atoms and chains become graphite, so any other fragments can jam the face, and delay that by over 100 K."}]}, {"quantity": "the lowest temperature at which the precursor by itself goes on depositing if its carbon can also become graphite with no barrier, in K", "methods_and_checks": ["Our own mean-field simulations of thermal ALD on one face of the film, every 25 °C from 50 to 650 °C, with rate constants from plane-wave DFT: rev-vdW-DF2's structures and vibrations, and each functional's single points. Doses are 10 Pa of the precursor for 2 s and 100 Pa of each co-reactant for 10 s. optB88-vdW is close kin to rev-vdW-DF2, and RPBE has no dispersion, which can give a molecule a false barrier to landing. The model has only the film's own surface and buries free carbon only where a quantity says so, so it can miss the decomposition that ends a real window. It assumes that by-products never return, so that an uphill cycle can run, that a dose of Si or B limits itself, and that just one layer of a compound film can react in a cycle, and mixes freely. It also assumes that H and a co-reactant's own species don't crowd the precursor's, though in DFT's layers they do. Many windows rest on that, so a note gives rev-vdW-DF2's value with shared crowding where it differs. Each cycle has its own list of steps, whose choice can change a carbon-bearing precursor's growth hundreds of times, and decide whether there is any. A full layer can jam, since a step's products need their whole size in it, which can give a false lack of growth. Growth can be very sensitive to those sizes: making one residue 7% smaller cut one cycle's a hundredfold, and giving fragments that differ only in H their own sizes, in place of one, moved some onsets by over 200 K, in several functionals alike. Growth counts as the film's where it's near its composition, the precursor doesn't go on depositing with its residues, and no one foreign solid stays favoured, with over one atom a nm² of its foreign elements on the face, through all the doses (in unlimited growth, the precursor's) of the last cycle, or of most of the last ones where they swing. One usually is after some dose, so a real film may be impure. Growth doesn't count as self-limited where a longer dose of the precursor, or of a co-reactant with Al or Zn, was found to raise the deposit steeply, to several layers. All four functionals put every checked deposition from a halide, a carbonyl or RuO4 too far uphill, by about half of its enthalpy's mean size, so a lack of growth, or etching, may be false even where they agree. This model missed our pass mark against published processes (70% of each outcome right, and temperatures within 50 K, better than guessing their median and 75% in order). So did an earlier version, whose cases guided its changes. It ran at its own doses, on flat faces, and is fitted to no case, but wasn't built blind to any. Growth counted, self-limited or not, at any temperature that the paper tried, unless one foreign solid stayed favoured. The figures are rev-vdW-DF2's. Its new cases are too few for a pass. Of 6 processes that grew the metal, it grew it in 3, but all of those are just old cases with one more dose. In 6 that grew an oxide or a nitride, it grew no metal, but nothing else either. For 7 precursors, its temperatures of decomposition were a mean 219 K from the published ones (42% of the absolute temperature; +162 K with its sign), or 120 K (23%; +40 K) if their carbon can become graphite, against 85 K for guessing their median. Many of the published ones are only upper bounds, and one is disputed. On the old cases, which are no test of the changes, it grew the metal in 19 of the 24 that did (RPBE in 4, and rev-vdW-DF2 in 2 if every adsorbate crowds every other), and wrongly in 3 of the 11 that didn't. It was off by 78 K (16%; +58 K) in 18 lowest reported temperatures of growth, against 47 K for guessing, and by 267 K (50%; +255 K) in 8 of decomposition, or 126 K (24%; +37 K) with graphite, against 86 K. Temperatures outside 50 to 650 °C count as those ends, and without graphite 9 of the 15 precursors didn't decompose below 650 °C. Most of the processes that grew the metal burn the ligands of Ru, Rh or Ir, and none confirms the model's growth from a chloride, or of a silicide or an aluminide. The model also missed our pass mark on published processes for Co, Cu, Ni, Pt, W and four nitrides, with no silicide or aluminide among them. They were listed beforehand, but the model was then changed after runs on closely related cycles, and a few weren't calculated. In rev-vdW-DF2 it grew the metal in 13 of 15 that did (7 if every adsorbate crowds every other, and 4 in RPBE), though two of those were only a Cu precursor's own decomposition. The count stayed at 13 until more of nitrogen's steps were added, which made it 14, but that came after these results had been seen, so the gain is no test. It grew the metal in just 2 of 12 more that had been set aside as poorer tests. It grew a conducting nitride in 2 of 10 that did, and only from 450 °C. Of 28 that gave an oxide, another nitride or nothing, it wrongly grew the conductor in 11 (4 with that crowding), and nothing in 14. With O₂ or O₃ as the only co-reactant, all 12 processes of Co, Cu, Ni and W really gave oxides, but it gave the metal in 7. It was off by a mean 122 K (23% of the absolute temperature; +89 K with its sign) in 11 lowest reported temperatures of growth, most of all on the nitrides, against 79 K for guessing their median. In 11 temperatures of decomposition, many only bounds and none on Cu or Ni, it was off by 264 K (51%; +264 K), or 135 K (26%; +84 K) with graphite, against 66 K. Those figures count as 650 °C the 2 that didn't grow below that, and the 7 that didn't decompose (1 with graphite)."], "members": [{"member": "Ni(CH2CHCH2)2", "note": "Any metal from the precursor by itself grows at this compound face's rates, though it would soon cover the face, so such growth may be false. As the precursor lands, a ligand already lets go of much of its hold on the metal, so its binding includes that, and its first barriers aren't those of the whole molecule. Whether a search finds such a form is partly chance, and can make similar precursors' binding differ by over 2 eV. The precursor's carbon has no sink in the model's main runs, so any that stays shuts the face, and limits the growth by assumption. A lack of deposition by the precursor alone, or a window's upper end, is therefore no sign that it's stable. In the other limit, if its carbon can also become graphite with no barrier, which may be too easy, the precursor alone first goes on depositing at 375 °C in rev-vdW-DF2. Only bare C atoms and chains become graphite, so any other fragments can jam the face, and delay that by over 100 K.", "rev-vdW-DF2": 648.0, "r²SCAN+rVV10": 698.0, "optB88-vdW": 673.0, "RPBE": 673.0}, {"member": "Ni(CH2CHCH2)Cp", "note": "With shared crowding, 798 K. Any metal from the precursor by itself grows at this compound face's rates, though it would soon cover the face, so such growth may be false. The precursor's carbon has no sink in the model's main runs, so any that stays shuts the face, and limits the growth by assumption. A lack of deposition by the precursor alone, or a window's upper end, is therefore no sign that it's stable. Only bare C atoms and chains become graphite, so any other fragments can jam the face, and delay that by over 100 K."}, {"member": "Ni(CO)4", "note": "No temperature can be given in RPBE. Perhaps lower in optB88-vdW. With shared crowding, 373 K. Any metal from the precursor by itself grows at this compound face's rates, though it would soon cover the face, so such growth may be false. The precursor's carbon has no sink in the model's main runs, so any that stays shuts the face, and limits the growth by assumption. A lack of deposition by the precursor alone, or a window's upper end, is therefore no sign that it's stable. In the other limit, if its carbon can also become graphite with no barrier, which may be too easy, the precursor alone first goes on depositing at 75 °C in rev-vdW-DF2. Only bare C atoms and chains become graphite, so any other fragments can jam the face, and delay that by over 100 K.", "rev-vdW-DF2": 348.0, "r²SCAN+rVV10": 423.0}, {"member": "Ni(EtCp)2", "note": "No temperature can be given in RPBE. With shared crowding, none. The precursor's carbon has no sink in the model's main runs, so any that stays shuts the face, and limits the growth by assumption. A lack of deposition by the precursor alone, or a window's upper end, is therefore no sign that it's stable. In the other limit, if its carbon can also become graphite with no barrier, which may be too easy, the precursor alone first goes on depositing at 400 °C in rev-vdW-DF2. Only bare C atoms and chains become graphite, so any other fragments can jam the face, and delay that by over 100 K.", "rev-vdW-DF2": 673.0, "r²SCAN+rVV10": 723.0, "optB88-vdW": 673.0}, {"member": "Ni(Me-amd)2", "note": "No temperature can be given in r²SCAN+rVV10 and optB88-vdW. With shared crowding, none. Any metal from the precursor by itself grows at this compound face's rates, though it would soon cover the face, so such growth may be false. As the precursor lands, a ligand already lets go of much of its hold on the metal, so its binding includes that, and its first barriers aren't those of the whole molecule. Whether a search finds such a form is partly chance, and can make similar precursors' binding differ by over 2 eV. The precursor's carbon has no sink in the model's main runs, so any that stays shuts the face, and limits the growth by assumption. A lack of deposition by the precursor alone, or a window's upper end, is therefore no sign that it's stable. In the other limit, if its carbon can also become graphite with no barrier, which may be too easy, the precursor alone first goes on depositing at 100 °C in rev-vdW-DF2. Only bare C atoms and chains become graphite, so any other fragments can jam the face, and delay that by over 100 K. Near or below the simulated amounts of C* and N*, DFT's layers rebuild the face or react, so their saturation is unsure, and a real face may go on reacting.", "rev-vdW-DF2": 373.0, "RPBE": 373.0}, {"member": "Ni(acac)2", "note": "No temperature can be given in rev-vdW-DF2, r²SCAN+rVV10, optB88-vdW and RPBE. In r²SCAN+rVV10 it may lie at a temperature above 673 K whose equations couldn't be integrated. As the precursor lands, a ligand already lets go of much of its hold on the metal, so its binding includes that, and its first barriers aren't those of the whole molecule. Whether a search finds such a form is partly chance, and can make similar precursors' binding differ by over 2 eV. The precursor's carbon has no sink in the model's main runs, so any that stays shuts the face, and limits the growth by assumption. A lack of deposition by the precursor alone, or a window's upper end, is therefore no sign that it's stable. In the other limit, if its carbon can also become graphite with no barrier, which may be too easy, the precursor alone still stops up to 650 °C in rev-vdW-DF2. Other residues, or fragments that don't reach bare C, can still shut the face, so that is no sign of stability either. Near or below the simulated amounts of O*, DFT's layers rebuild the face or react, so their saturation is unsure, and a real face may go on reacting."}, {"member": "Ni(dmap)2", "note": "With shared crowding, 523 K. Any metal from the precursor by itself grows at this compound face's rates, though it would soon cover the face, so such growth may be false. As the precursor lands, a ligand already lets go of much of its hold on the metal, so its binding includes that, and its first barriers aren't those of the whole molecule. Whether a search finds such a form is partly chance, and can make similar precursors' binding differ by over 2 eV. The precursor's carbon has no sink in the model's main runs, so any that stays shuts the face, and limits the growth by assumption. A lack of deposition by the precursor alone, or a window's upper end, is therefore no sign that it's stable. In the other limit, if its carbon can also become graphite with no barrier, which may be too easy, the precursor alone first goes on depositing at 225 °C in rev-vdW-DF2. Only bare C atoms and chains become graphite, so any other fragments can jam the face, and delay that by over 100 K. Near or below the simulated amounts of O*, DFT's layers rebuild the face or react, so their saturation is unsure, and a real face may go on reacting.", "r²SCAN+rVV10": 523.0, "RPBE": 473.0}, {"member": "Ni(iPr-amd)2", "note": "No temperature can be given in rev-vdW-DF2, r²SCAN+rVV10, optB88-vdW and RPBE. As the precursor lands, a ligand already lets go of much of its hold on the metal, so its binding includes that, and its first barriers aren't those of the whole molecule. Whether a search finds such a form is partly chance, and can make similar precursors' binding differ by over 2 eV. The precursor's carbon has no sink in the model's main runs, so any that stays shuts the face, and limits the growth by assumption. A lack of deposition by the precursor alone, or a window's upper end, is therefore no sign that it's stable. In the other limit, if its carbon can also become graphite with no barrier, which may be too easy, the precursor alone still stops up to 650 °C in rev-vdW-DF2. Other residues, or fragments that don't reach bare C, can still shut the face, so that is no sign of stability either. In RPBE the equations couldn't be integrated at some temperatures up to 400 °C, which count as giving no growth. Near or below the simulated amounts of N*, DFT's layers rebuild the face or react, so their saturation is unsure, and a real face may go on reacting."}, {"member": "Ni(iPr-dad)2", "note": "No temperature can be given in rev-vdW-DF2, r²SCAN+rVV10, optB88-vdW and RPBE. As the precursor lands, a ligand already lets go of much of its hold on the metal, so its binding includes that, and its first barriers aren't those of the whole molecule. Whether a search finds such a form is partly chance, and can make similar precursors' binding differ by over 2 eV. The precursor's carbon has no sink in the model's main runs, so any that stays shuts the face, and limits the growth by assumption. A lack of deposition by the precursor alone, or a window's upper end, is therefore no sign that it's stable. In the other limit, if its carbon can also become graphite with no barrier, which may be too easy, the precursor alone still stops up to 650 °C in rev-vdW-DF2. Other residues, or fragments that don't reach bare C, can still shut the face, so that is no sign of stability either. Near or below the simulated amounts of C*, DFT's layers rebuild the face or react, so their saturation is unsure, and a real face may go on reacting."}, {"member": "Ni(tmeda)Cl2", "note": "No temperature can be given in rev-vdW-DF2, r²SCAN+rVV10, optB88-vdW and RPBE. In rev-vdW-DF2 it may lie at a temperature above 673 K whose equations couldn't be integrated. As the precursor lands, a ligand already lets go of much of its hold on the metal, so its binding includes that, and its first barriers aren't those of the whole molecule. Whether a search finds such a form is partly chance, and can make similar precursors' binding differ by over 2 eV. The precursor's carbon has no sink in the model's main runs, so any that stays shuts the face, and limits the growth by assumption. A lack of deposition by the precursor alone, or a window's upper end, is therefore no sign that it's stable. In the other limit, if its carbon can also become graphite with no barrier, which may be too easy, the precursor alone still stops up to 650 °C in rev-vdW-DF2. Other residues, or fragments that don't reach bare C, can still shut the face, so that is no sign of stability either. Each functional takes free Ni(tmeda)Cl2 at its own lowest spin, with 0 unpaired electrons in rev-vdW-DF2, but 2 in r²SCAN+rVV10 and 2 in RPBE. On the face they all began from rev-vdW-DF2's spin, so one that favours another may bind it too weakly, by up to several tenths of an eV."}, {"member": "NiCp(NO)", "note": "No temperature can be given in rev-vdW-DF2, r²SCAN+rVV10, optB88-vdW and RPBE. Any metal from the precursor by itself grows at this compound face's rates, though it would soon cover the face, so such growth may be false. The precursor's carbon has no sink in the model's main runs, so any that stays shuts the face, and limits the growth by assumption. A lack of deposition by the precursor alone, or a window's upper end, is therefore no sign that it's stable. In the other limit, if its carbon can also become graphite with no barrier, which may be too easy, the precursor alone still stops up to 650 °C in rev-vdW-DF2. Other residues, or fragments that don't reach bare C, can still shut the face, so that is no sign of stability either. Near or below the simulated amounts of O*, DFT's layers rebuild the face or react, so their saturation is unsure, and a real face may go on reacting."}, {"member": "NiCp2", "note": "No temperature can be given in RPBE. With shared crowding, 773 K. The precursor's carbon has no sink in the model's main runs, so any that stays shuts the face, and limits the growth by assumption. A lack of deposition by the precursor alone, or a window's upper end, is therefore no sign that it's stable. In the other limit, if its carbon can also become graphite with no barrier, which may be too easy, the precursor alone first goes on depositing at 450 °C in rev-vdW-DF2. Only bare C atoms and chains become graphite, so any other fragments can jam the face, and delay that by over 100 K.", "rev-vdW-DF2": 723.0, "optB88-vdW": 698.0}]}, {"quantity": "the width of the film's window of self-limited growth up to 400 °C, in K (25 for each temperature in it)", "methods_and_checks": ["Our own mean-field simulations of thermal ALD on one face of the film, every 25 °C from 50 to 650 °C, with rate constants from plane-wave DFT: rev-vdW-DF2's structures and vibrations, and each functional's single points. Doses are 10 Pa of the precursor for 2 s and 100 Pa of each co-reactant for 10 s. optB88-vdW is close kin to rev-vdW-DF2, and RPBE has no dispersion, which can give a molecule a false barrier to landing. The model has only the film's own surface and buries free carbon only where a quantity says so, so it can miss the decomposition that ends a real window. It assumes that by-products never return, so that an uphill cycle can run, that a dose of Si or B limits itself, and that just one layer of a compound film can react in a cycle, and mixes freely. It also assumes that H and a co-reactant's own species don't crowd the precursor's, though in DFT's layers they do. Many windows rest on that, so a note gives rev-vdW-DF2's value with shared crowding where it differs. Each cycle has its own list of steps, whose choice can change a carbon-bearing precursor's growth hundreds of times, and decide whether there is any. A full layer can jam, since a step's products need their whole size in it, which can give a false lack of growth. Growth can be very sensitive to those sizes: making one residue 7% smaller cut one cycle's a hundredfold, and giving fragments that differ only in H their own sizes, in place of one, moved some onsets by over 200 K, in several functionals alike. Growth counts as the film's where it's near its composition, the precursor doesn't go on depositing with its residues, and no one foreign solid stays favoured, with over one atom a nm² of its foreign elements on the face, through all the doses (in unlimited growth, the precursor's) of the last cycle, or of most of the last ones where they swing. One usually is after some dose, so a real film may be impure. Growth doesn't count as self-limited where a longer dose of the precursor, or of a co-reactant with Al or Zn, was found to raise the deposit steeply, to several layers. All four functionals put every checked deposition from a halide, a carbonyl or RuO4 too far uphill, by about half of its enthalpy's mean size, so a lack of growth, or etching, may be false even where they agree. This model missed our pass mark against published processes (70% of each outcome right, and temperatures within 50 K, better than guessing their median and 75% in order). So did an earlier version, whose cases guided its changes. It ran at its own doses, on flat faces, and is fitted to no case, but wasn't built blind to any. Growth counted, self-limited or not, at any temperature that the paper tried, unless one foreign solid stayed favoured. The figures are rev-vdW-DF2's. Its new cases are too few for a pass. Of 6 processes that grew the metal, it grew it in 3, but all of those are just old cases with one more dose. In 6 that grew an oxide or a nitride, it grew no metal, but nothing else either. For 7 precursors, its temperatures of decomposition were a mean 219 K from the published ones (42% of the absolute temperature; +162 K with its sign), or 120 K (23%; +40 K) if their carbon can become graphite, against 85 K for guessing their median. Many of the published ones are only upper bounds, and one is disputed. On the old cases, which are no test of the changes, it grew the metal in 19 of the 24 that did (RPBE in 4, and rev-vdW-DF2 in 2 if every adsorbate crowds every other), and wrongly in 3 of the 11 that didn't. It was off by 78 K (16%; +58 K) in 18 lowest reported temperatures of growth, against 47 K for guessing, and by 267 K (50%; +255 K) in 8 of decomposition, or 126 K (24%; +37 K) with graphite, against 86 K. Temperatures outside 50 to 650 °C count as those ends, and without graphite 9 of the 15 precursors didn't decompose below 650 °C. Most of the processes that grew the metal burn the ligands of Ru, Rh or Ir, and none confirms the model's growth from a chloride, or of a silicide or an aluminide. The model also missed our pass mark on published processes for Co, Cu, Ni, Pt, W and four nitrides, with no silicide or aluminide among them. They were listed beforehand, but the model was then changed after runs on closely related cycles, and a few weren't calculated. In rev-vdW-DF2 it grew the metal in 13 of 15 that did (7 if every adsorbate crowds every other, and 4 in RPBE), though two of those were only a Cu precursor's own decomposition. The count stayed at 13 until more of nitrogen's steps were added, which made it 14, but that came after these results had been seen, so the gain is no test. It grew the metal in just 2 of 12 more that had been set aside as poorer tests. It grew a conducting nitride in 2 of 10 that did, and only from 450 °C. Of 28 that gave an oxide, another nitride or nothing, it wrongly grew the conductor in 11 (4 with that crowding), and nothing in 14. With O₂ or O₃ as the only co-reactant, all 12 processes of Co, Cu, Ni and W really gave oxides, but it gave the metal in 7. It was off by a mean 122 K (23% of the absolute temperature; +89 K with its sign) in 11 lowest reported temperatures of growth, most of all on the nitrides, against 79 K for guessing their median. In 11 temperatures of decomposition, many only bounds and none on Cu or Ni, it was off by 264 K (51%; +264 K), or 135 K (26%; +84 K) with graphite, against 66 K. Those figures count as 650 °C the 2 that didn't grow below that, and the 7 that didn't decompose (1 with graphite)."], "members": [{"member": "Ni(CH2CHCH2)2", "note": "Any metal from the precursor by itself grows at this compound face's rates, though it would soon cover the face, so such growth may be false. As the precursor lands, a ligand already lets go of much of its hold on the metal, so its binding includes that, and its first barriers aren't those of the whole molecule. Whether a search finds such a form is partly chance, and can make similar precursors' binding differ by over 2 eV. The precursor's carbon has no sink in the model's main runs, so any that stays shuts the face, and limits the growth by assumption. A lack of deposition by the precursor alone, or a window's upper end, is therefore no sign that it's stable. In the other limit, if its carbon can also become graphite with no barrier, which may be too easy, the precursor alone first goes on depositing at 375 °C in rev-vdW-DF2. Only bare C atoms and chains become graphite, so any other fragments can jam the face, and delay that by over 100 K. In rev-vdW-DF2 at 325 to 375 °C a dose converts or removes nearly all of the main solid in the one layer within reach, so with a deeper reach it might go on.", "rev-vdW-DF2": 0.0, "r²SCAN+rVV10": 0.0, "optB88-vdW": 0.0, "RPBE": 0.0}, {"member": "Ni(CH2CHCH2)Cp", "note": "Any metal from the precursor by itself grows at this compound face's rates, though it would soon cover the face, so such growth may be false. The precursor's carbon has no sink in the model's main runs, so any that stays shuts the face, and limits the growth by assumption. A lack of deposition by the precursor alone, or a window's upper end, is therefore no sign that it's stable. Only bare C atoms and chains become graphite, so any other fragments can jam the face, and delay that by over 100 K.", "rev-vdW-DF2": 0.0, "r²SCAN+rVV10": 0.0, "optB88-vdW": 0.0, "RPBE": 0.0}, {"member": "Ni(CO)4", "note": "Any metal from the precursor by itself grows at this compound face's rates, though it would soon cover the face, so such growth may be false. The precursor's carbon has no sink in the model's main runs, so any that stays shuts the face, and limits the growth by assumption. A lack of deposition by the precursor alone, or a window's upper end, is therefore no sign that it's stable. In the other limit, if its carbon can also become graphite with no barrier, which may be too easy, the precursor alone first goes on depositing at 75 °C in rev-vdW-DF2. Only bare C atoms and chains become graphite, so any other fragments can jam the face, and delay that by over 100 K. ", "rev-vdW-DF2": 0.0, "r²SCAN+rVV10": 0.0, "optB88-vdW": 0.0, "RPBE": 0.0}, {"member": "Ni(EtCp)2", "note": "The precursor's carbon has no sink in the model's main runs, so any that stays shuts the face, and limits the growth by assumption. A lack of deposition by the precursor alone, or a window's upper end, is therefore no sign that it's stable. In the other limit, if its carbon can also become graphite with no barrier, which may be too easy, the precursor alone first goes on depositing at 400 °C in rev-vdW-DF2. Only bare C atoms and chains become graphite, so any other fragments can jam the face, and delay that by over 100 K.", "rev-vdW-DF2": 0.0, "r²SCAN+rVV10": 0.0, "optB88-vdW": 0.0, "RPBE": 0.0}, {"member": "Ni(Me-amd)2", "note": "Any metal from the precursor by itself grows at this compound face's rates, though it would soon cover the face, so such growth may be false. As the precursor lands, a ligand already lets go of much of its hold on the metal, so its binding includes that, and its first barriers aren't those of the whole molecule. Whether a search finds such a form is partly chance, and can make similar precursors' binding differ by over 2 eV. The precursor's carbon has no sink in the model's main runs, so any that stays shuts the face, and limits the growth by assumption. A lack of deposition by the precursor alone, or a window's upper end, is therefore no sign that it's stable. In the other limit, if its carbon can also become graphite with no barrier, which may be too easy, the precursor alone first goes on depositing at 100 °C in rev-vdW-DF2. Only bare C atoms and chains become graphite, so any other fragments can jam the face, and delay that by over 100 K. Growth counts as self-limited at 200 to 275 °C in rev-vdW-DF2, though it's unlimited at a lower temperature. Only thresholds tell the two apart, so it may still rise in step with the dose. At 200 °C in r²SCAN+rVV10; 100 °C in RPBE, where no growth is given, Ni starts to deposit within 200 more cycles, though perhaps not as the pure film. A functional was run so long at one temperature at most, so growth may start late at others too. In rev-vdW-DF2 at 325 and 375 to 400 °C a dose converts or removes nearly all of the main solid in the one layer within reach, so with a deeper reach it might go on. Near or below the simulated amounts of C* and N*, DFT's layers rebuild the face or react, so their saturation is unsure, and a real face may go on reacting.", "rev-vdW-DF2": 0.0, "r²SCAN+rVV10": 0.0, "optB88-vdW": 0.0, "RPBE": 0.0}, {"member": "Ni(PF3)4", "note": "Near or below the simulated amounts of C*, DFT's layers rebuild the face or react, so their saturation is unsure, and a real face may go on reacting.", "rev-vdW-DF2": 0.0, "r²SCAN+rVV10": 0.0, "optB88-vdW": 0.0, "RPBE": 0.0}, {"member": "Ni(acac)2", "note": "As the precursor lands, a ligand already lets go of much of its hold on the metal, so its binding includes that, and its first barriers aren't those of the whole molecule. Whether a search finds such a form is partly chance, and can make similar precursors' binding differ by over 2 eV. The precursor's carbon has no sink in the model's main runs, so any that stays shuts the face, and limits the growth by assumption. A lack of deposition by the precursor alone, or a window's upper end, is therefore no sign that it's stable. In the other limit, if its carbon can also become graphite with no barrier, which may be too easy, the precursor alone still stops up to 650 °C in rev-vdW-DF2. Other residues, or fragments that don't reach bare C, can still shut the face, so that is no sign of stability either. Near or below the simulated amounts of O*, DFT's layers rebuild the face or react, so their saturation is unsure, and a real face may go on reacting.", "rev-vdW-DF2": 0.0, "r²SCAN+rVV10": 0.0, "optB88-vdW": 0.0, "RPBE": 0.0}, {"member": "Ni(dmap)2", "note": "Any metal from the precursor by itself grows at this compound face's rates, though it would soon cover the face, so such growth may be false. As the precursor lands, a ligand already lets go of much of its hold on the metal, so its binding includes that, and its first barriers aren't those of the whole molecule. Whether a search finds such a form is partly chance, and can make similar precursors' binding differ by over 2 eV. The precursor's carbon has no sink in the model's main runs, so any that stays shuts the face, and limits the growth by assumption. A lack of deposition by the precursor alone, or a window's upper end, is therefore no sign that it's stable. In the other limit, if its carbon can also become graphite with no barrier, which may be too easy, the precursor alone first goes on depositing at 225 °C in rev-vdW-DF2. Only bare C atoms and chains become graphite, so any other fragments can jam the face, and delay that by over 100 K. In rev-vdW-DF2 at 225 to 325 and 400 °C a dose converts or removes nearly all of the main solid in the one layer within reach, so with a deeper reach it might go on. Near or below the simulated amounts of O*, DFT's layers rebuild the face or react, so their saturation is unsure, and a real face may go on reacting.", "rev-vdW-DF2": 0.0, "r²SCAN+rVV10": 0.0, "optB88-vdW": 0.0, "RPBE": 0.0}, {"member": "Ni(iPr-amd)2", "note": "As the precursor lands, a ligand already lets go of much of its hold on the metal, so its binding includes that, and its first barriers aren't those of the whole molecule. Whether a search finds such a form is partly chance, and can make similar precursors' binding differ by over 2 eV. The precursor's carbon has no sink in the model's main runs, so any that stays shuts the face, and limits the growth by assumption. A lack of deposition by the precursor alone, or a window's upper end, is therefore no sign that it's stable. In the other limit, if its carbon can also become graphite with no barrier, which may be too easy, the precursor alone still stops up to 650 °C in rev-vdW-DF2. Other residues, or fragments that don't reach bare C, can still shut the face, so that is no sign of stability either. In RPBE the equations couldn't be integrated at some temperatures up to 400 °C, which count as giving no growth. Near or below the simulated amounts of N*, DFT's layers rebuild the face or react, so their saturation is unsure, and a real face may go on reacting.", "rev-vdW-DF2": 0.0, "r²SCAN+rVV10": 0.0, "optB88-vdW": 0.0, "RPBE": 0.0}, {"member": "Ni(iPr-dad)2", "note": "As the precursor lands, a ligand already lets go of much of its hold on the metal, so its binding includes that, and its first barriers aren't those of the whole molecule. Whether a search finds such a form is partly chance, and can make similar precursors' binding differ by over 2 eV. The precursor's carbon has no sink in the model's main runs, so any that stays shuts the face, and limits the growth by assumption. A lack of deposition by the precursor alone, or a window's upper end, is therefore no sign that it's stable. In the other limit, if its carbon can also become graphite with no barrier, which may be too easy, the precursor alone still stops up to 650 °C in rev-vdW-DF2. Other residues, or fragments that don't reach bare C, can still shut the face, so that is no sign of stability either. Near or below the simulated amounts of C*, DFT's layers rebuild the face or react, so their saturation is unsure, and a real face may go on reacting.", "rev-vdW-DF2": 0.0, "r²SCAN+rVV10": 0.0, "optB88-vdW": 0.0, "RPBE": 0.0}, {"member": "Ni(tmeda)Cl2", "note": "As the precursor lands, a ligand already lets go of much of its hold on the metal, so its binding includes that, and its first barriers aren't those of the whole molecule. Whether a search finds such a form is partly chance, and can make similar precursors' binding differ by over 2 eV. The precursor's carbon has no sink in the model's main runs, so any that stays shuts the face, and limits the growth by assumption. A lack of deposition by the precursor alone, or a window's upper end, is therefore no sign that it's stable. In the other limit, if its carbon can also become graphite with no barrier, which may be too easy, the precursor alone still stops up to 650 °C in rev-vdW-DF2. Other residues, or fragments that don't reach bare C, can still shut the face, so that is no sign of stability either. Each functional takes free Ni(tmeda)Cl2 at its own lowest spin, with 0 unpaired electrons in rev-vdW-DF2, but 2 in r²SCAN+rVV10 and 2 in RPBE. On the face they all began from rev-vdW-DF2's spin, so one that favours another may bind it too weakly, by up to several tenths of an eV. At 275 °C in optB88-vdW the cycles don't settle, but swing, and their mean is given. Such swings need the model's uniform layer, and may not be real. In rev-vdW-DF2 at 325 to 400 °C a dose converts or removes nearly all of the main solid in the one layer within reach, so with a deeper reach it might go on.", "rev-vdW-DF2": 0.0, "r²SCAN+rVV10": 0.0, "optB88-vdW": 0.0, "RPBE": 0.0}, {"member": "NiCl2", "note": "For this halide the functionals may err downhill. rev-vdW-DF2's enthalpy of NiCl2(g) → Ni(s) + Cl2(g) at 25 °C is 0.29 eV, 63% under CCSD(T)'s 0.78 (which uses the metal's measured sublimation), and optB88-vdW's is near it. So their growth, above all by the precursor alone, may be false or begin too cold. Any metal from the precursor by itself grows at this compound face's rates, though it would soon cover the face, so such growth may be false. In rev-vdW-DF2 NiCl2's dose is over 10,000 times its vapour pressure at 50 to 275 °C, so it would probably just condense there. The model doesn't let it, so any growth there may be false. In rev-vdW-DF2 at 300 to 400 °C a dose converts or removes nearly all of the main solid in the one layer within reach, so with a deeper reach it might go on.", "rev-vdW-DF2": 0.0, "r²SCAN+rVV10": 0.0, "optB88-vdW": 0.0, "RPBE": 0.0}, {"member": "NiCp(NO)", "note": "Any metal from the precursor by itself grows at this compound face's rates, though it would soon cover the face, so such growth may be false. The precursor's carbon has no sink in the model's main runs, so any that stays shuts the face, and limits the growth by assumption. A lack of deposition by the precursor alone, or a window's upper end, is therefore no sign that it's stable. In the other limit, if its carbon can also become graphite with no barrier, which may be too easy, the precursor alone still stops up to 650 °C in rev-vdW-DF2. Other residues, or fragments that don't reach bare C, can still shut the face, so that is no sign of stability either. Near or below the simulated amounts of O*, DFT's layers rebuild the face or react, so their saturation is unsure, and a real face may go on reacting.", "rev-vdW-DF2": 0.0, "r²SCAN+rVV10": 0.0, "optB88-vdW": 0.0, "RPBE": 0.0}, {"member": "NiCp2", "note": "The precursor's carbon has no sink in the model's main runs, so any that stays shuts the face, and limits the growth by assumption. A lack of deposition by the precursor alone, or a window's upper end, is therefore no sign that it's stable. In the other limit, if its carbon can also become graphite with no barrier, which may be too easy, the precursor alone first goes on depositing at 450 °C in rev-vdW-DF2. Only bare C atoms and chains become graphite, so any other fragments can jam the face, and delay that by over 100 K.", "rev-vdW-DF2": 0.0, "r²SCAN+rVV10": 0.0, "optB88-vdW": 0.0, "RPBE": 0.0}], "agreement": {"margin": 25.0, "all methods but RPBE": {"on_each_member's_sign": {"agree": 0, "disagree": 0, "too_close_to_tell": 14}, "on_each_pair's_order": {"agree": 0, "disagree": 0, "too_close_to_tell": 91}}, "all methods": {"on_each_member's_sign": {"agree": 0, "disagree": 0, "too_close_to_tell": 14}, "on_each_pair's_order": {"agree": 0, "disagree": 0, "too_close_to_tell": 91}}, "r²SCAN+rVV10 against rev-vdW-DF2": {"on_each_member's_sign": {"agree": 0, "disagree": 0, "too_close_to_tell": 14}, "on_each_pair's_order": {"agree": 0, "disagree": 0, "too_close_to_tell": 91}, "mean_difference": 0.0, "mean_absolute_difference_as_percent_of_the_mean_size": null, "mean_absolute_difference_in_changes_between_members_as_percent_of_their_mean_size": null}, "optB88-vdW against rev-vdW-DF2": {"on_each_member's_sign": {"agree": 0, "disagree": 0, "too_close_to_tell": 14}, "on_each_pair's_order": {"agree": 0, "disagree": 0, "too_close_to_tell": 91}, "mean_difference": 0.0, "mean_absolute_difference_as_percent_of_the_mean_size": null, "mean_absolute_difference_in_changes_between_members_as_percent_of_their_mean_size": null}, "RPBE against rev-vdW-DF2": {"on_each_member's_sign": {"agree": 0, "disagree": 0, "too_close_to_tell": 14}, "on_each_pair's_order": {"agree": 0, "disagree": 0, "too_close_to_tell": 91}, "mean_difference": 0.0, "mean_absolute_difference_as_percent_of_the_mean_size": null, "mean_absolute_difference_in_changes_between_members_as_percent_of_their_mean_size": null}}}]}